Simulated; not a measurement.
{"formula": "GeB2S4", "space_group": "Cccm", "property": "band gap", "method": {"name": "HSE06, without phonons or spin–orbit coupling, but for the values that name the coupling", "program": "dft", "known_error": "In our tests on 150 semiconductors to which it gave 1 to 4 eV, HSE06 missed the measured gap by 0.3 eV on average, and was up to about 1 eV too narrow in ionic ones."}, "notes": ["HSE06's band edges were sought on its k-mesh, at points where the ground state's bands lie at or near their edges, and where its own levels pointed to a narrower gap. So a place that symmetry doesn't fix is usually taken from those bands, and is only rough.", "Coordinates of k are in the reciprocal axes of the conventional cell."], "structure": {"cell": {"a": 5.146, "b": 9.616, "c": 9.637}, "sites": [["Ge", "4a", 0, 0, 0.25], ["B", "8l", 0.0006, 0.2561, 0], ["S", "8k", 0.25, 0.25, 0.1492], ["S", "8l", 0.2399, 0.8988, 0]], "relaxed_in": "r²SCAN", "starting_structure": "a guess, made by putting other elements into a structure that a learned potential had relaxed, and scaling its cell"}, "values": {"band_gap_eV": 2.55, "gap_type": "indirect", "valence_top_at": "near k = (0.4, 0.04, 0)", "conduction_bottom_at": "near k = (0.2, 1, 0)", "least_direct_gap_eV": 2.78, "least_direct_gap_at": "near k = (0.38, 0.23, 0)", "band_gap_with_spin_orbit_eV": 2.53}, "ground_state": {"method": "r²SCAN", "program": "dft", "energy_above_hull_meV_per_atom": 125, "band_gap_eV": 2.03, "magnetic_order": "none"}, "notes_on_the_results": {"notes": ["The gap with spin–orbit coupling is HSE06's, less the 0.02 eV that the coupling takes from the gap in r²SCAN on this structure."]}, "run_times": {"this_property": ["HSE06 single point with band energies (14 atoms, 75 k-points, bands at 10 k-points): 29 s on 16 vCPUs (AMD EPYC).", "r²SCAN+SOC single point with band energies (14 atoms, 48 k-points, with a search for the band edges over many further k-points): 11 s on 16 vCPUs (AMD EPYC).", "Together these used 11 vCPU-minutes.", "Of these, the runs added for a study of the band edges with spin–orbit coupling (methods run: r²SCAN+SOC) used 2.9 vCPU-minutes.", "A calculation may also rest on runs that weren't added for it."]}}